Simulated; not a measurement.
{"material": "I-42m Cu₂CdGeSe₄(001) on Pnma Sb₂Se₃(100)", "family": "junctions of semiconductors and insulators", "design": {"substrate": "Sb2Se3", "film": "Cu2CdGeSe4", "fit": 1}, "method": "One abrupt interface between two stoichiometric slabs in vacuum, at 0 K, with the film strained to the substrate. Indices are on the axes of each space group's standard setting. Each crystal was relaxed beforehand in r²SCAN+rVV10 in VASP. The learned potential PET-MAD ranked its faces and endings, and with D3 chose the arrangement, and but for magnetic metals and some other magnets set the film's thinning and inner displacements and each slab's far face, which DFT holds as they are. r²SCAN+rVV10 in our DFT code (PAW, 480 eV, dipole correction) relaxed up to 6 Å on each side of the interface, and the same atoms of each slab alone, for up to three pairs of endings. The values are those of the pair with the highest work of separation less the cost of its two cuts, which is the potential's less what the bare slabs gain in DFT. Band edges are those of the unstrained bulk crystals in HSE06, plus any spin–orbit shift from r²SCAN in VASP, lined up by the atoms' potentials in each slab's middle, and followed to the interface along any field there.", "check_against_measurements": {"summary": "The valence offsets were compared with published measurements on 103 pairs, whatever face was measured, and the conduction offsets on 40, many of them derived from measured gaps. They were 0.91 and 0.93 eV off (root mean square). Half of the valence offsets were within 0.38 eV, but 19 missed by over 1 eV, and the worst by 3.9 eV. Sorted afterwards, those with a face that is said to be made neutral by a partly filled plane, or with a warning of a field, did no better than predicting no change, and those with a gap of over 6 eV were about 1.2 eV off. The work and the dipole are unchecked. About a fifth of the library was added after this comparison: most of its magnets, ordered alloys and semimetals, every crystal of over 24 atoms, and those with Pr, Nd or a noble gas.", "properties": {"valence offset": {"bar": "missed, with a mean error in a change of 0.92 eV, against a bar of 0.35 and 1.76 for predicting no change", "least_change_taken_as_resolved": "0.95 eV"}, "conduction offset": {"bar": "missed, with a mean error in a change of 0.70 eV, against a bar of 0.35 and 1.42 for predicting no change", "least_change_taken_as_resolved": "0.95 eV"}}}, "warnings": ["Nothing tests whether the two crystals would react, or whether this interface could be grown. Other faces, endings or oxygen contents can give very different values."], "caution": "Some of these results are doubtful; see the notes after them.", "substrate": {"formula": "Sb2Se3", "space_group": "Pnma", "lattice_lengths_A": [11.993, 3.991, 11.636], "face": "(100)", "cells_in_the_ending": 1, "outer_planes_before_relaxing": "Se, SbSe at 0.9 Å, SbSe at 2.0 Å, SbSe at 3.0 Å", "hse06_gap_eV": 1.34, "r2scan_rvv10_gap_without_spin_orbit_coupling_eV": 1.12, "spin_orbit_coupling_included": true, "bare_ionisation_energy_eV": 5.47, "bare_electron_affinity_eV": 4.13}, "film": {"formula": "Cu2CdGeSe4", "space_group": "I-42m", "lattice_lengths_A": [5.754, 5.754, 11.037], "face": "(001)", "cells_in_the_ending": 1, "outer_planes_before_relaxing": "Cu, Se₂ at 1.3 Å, CdGe at 2.8 Å", "note": "The lattice lengths are the unstrained crystal's, and the bare levels the strained film's.", "hse06_gap_eV": 0.83, "r2scan_rvv10_gap_without_spin_orbit_coupling_eV": 0.17, "spin_orbit_coupling_included": true, "bare_ionisation_energy_eV": 5.17, "bare_electron_affinity_eV": 4.34}, "fit": "3 cells of Cu₂CdGeSe₄(001) on 2 of Sb₂Se₃(100), with [1-10] along [010], in 92.9 Å² and 176 atoms; the film is strained by −1.9% and −4.7% in the plane and +4.6% along its normal", "values": {"valence_offset_eV": 0.65, "conduction_offset_eV": 0.14, "work_of_separation_J_per_m2": 0.33, "shortest_distance_across_A": 2.41, "interface_dipole_eV": 0.35, "alignment": "between types I and II, as the two conduction edges are nearly level"}, "standard_errors": {}, "definitions": {"valence_offset_eV": "The film's valence edge less the substrate's.", "conduction_offset_eV": "The film's conduction edge less the substrate's.", "work_of_separation_J_per_m2": "The energy to part the interface into two relaxed slabs, with the film still strained.", "shortest_distance_across_A": "The shortest distance between an atom of the substrate and one of the film.", "interface_dipole_eV": "How far joining raises the film's levels against the substrate's, from where a common vacuum level puts them."}, "search": ["the learned potential PET-MAD, with D3's dispersion, relaxed 32 placings, and has a work of separation of 0.37 J/m² for this one", "Sb₂Se₃ ends, before relaxing and in one cell of its face, in Se, SbSe at 0.9 Å, SbSe at 2.0 Å, SbSe at 3.0 Å", "Cu₂CdGeSe₄ ends, before relaxing and in one cell of its face, in Cu, Se₂ at 1.3 Å, CdGe at 2.8 Å"], "other_endings": [], "bonding": "shortest distance across 2.41 Å (Cu–Se, the film's atom first); contacts within 1.17 times their covalent radii and 0.7 Å of both atoms' shortest: Cu–Se 3.2 per nm² at 2.41–2.65 Å, Cu–Sb 1.1 per nm² at 3.08 Å", "structure": {"cell_A": [[-7.983, 0.0, 0.0], [-3.991, -11.636, 0.0], [0.0, 0.0, 60.48]], "symbols": "Se Sb Se Se Sb Sb Se Se Sb Se Se Sb Se Se Sb Sb Se Se Sb Se Se Sb Se Se Sb Sb Se Se Sb Se Se Sb Se Se Sb Sb Se Se Sb Se Se Sb Se Se Sb Sb Se Se Sb Se Se Sb Se Se Sb Sb Se Se Sb Se Se Sb Se Se Sb Sb Se Se Sb Se Se Sb Se Se Sb Sb Se Se Sb Se Cu Se Se Cd Ge Se Se Cu Cu Se Se Cd Ge Se Se Cu Cu Se Se Cd Ge Se Se Cu Cu Se Se Cd Ge Se Se Cu Cu Se Se Cd Ge Se Se Cu Cu Se Se Cd Ge Se Se Cu Cu Se Se Cd Ge Se Se Cu Cu Se Se Cd Ge Se Se Cu Cu Se Se Cd Ge Se Se Cu Cu Se Se Cd Ge Se Se Cu Cu Se Se Cd Ge Se Se Cu Cu Se Se Cd Ge Se Se Cu", "substrate_atoms": 80, "positions_from_the_learned_potential_A": [[-6.99, -9.42, 7.17], [-5.0, -11.11, 8.04], [-5.0, -6.36, 7.98], [-6.99, -1.55, 9.16], [-6.99, -7.59, 9.23], [-4.99, -3.76, 10.14], [-4.99, -10.14, 10.42], [-6.99, -5.22, 11.25], [-6.99, -0.42, 11.49], [-4.99, -2.25, 12.32], [-6.99, -8.07, 13.27], [-4.99, -6.26, 14.05], [-4.99, -11.0, 14.26], [-6.99, -4.33, 15.15], [-6.99, -9.64, 15.43], [-4.99, -2.0, 16.15], [-4.99, -7.3, 16.43], [-6.99, -0.63, 17.32], [-6.99, -5.38, 17.53], [-4.99, -3.57, 18.31], [-6.99, -9.39, 19.27], [-4.99, -11.2, 20.05], [-4.99, -6.45, 20.26], [-6.99, -1.49, 21.15], [-6.99, -7.81, 21.43], [-4.99, -3.82, 22.15], [-4.99, -10.15, 22.43], [-6.99, -5.18, 23.32], [-6.99, -0.44, 23.53], [-4.99, -2.25, 24.31], [-6.95, -8.03, 25.24], [-4.92, -6.2, 26.04], [-4.95, -11.03, 26.32], [-6.95, -4.24, 27.11], [-6.95, -9.58, 27.38], [-4.98, -1.86, 28.41], [-4.95, -7.31, 28.41], [-6.95, -0.54, 29.57], [-6.95, -5.39, 29.43], [-4.96, -3.72, 30.41], [-10.98, -9.42, 7.17], [-8.99, -11.11, 8.04], [-8.99, -6.36, 7.98], [-2.99, -1.55, 9.16], [-3.0, -7.59, 9.23], [-8.99, -3.76, 10.14], [-8.98, -10.14, 10.42], [-3.0, -5.22, 11.25], [-3.0, -0.42, 11.49], [-1.0, -2.25, 12.32], [-2.99, -8.07, 13.27], [-8.98, -6.26, 14.05], [-8.98, -11.0, 14.26], [-2.99, -4.33, 15.15], [-10.98, -9.64, 15.43], [-1.0, -2.0, 16.15], [-8.98, -7.3, 16.43], [-2.99, -0.63, 17.32], [-2.99, -5.38, 17.53], [-8.98, -3.57, 18.31], [-10.98, -9.39, 19.27], [-8.98, -11.2, 20.05], [-8.98, -6.45, 20.26], [-2.99, -1.49, 21.15], [-2.99, -7.81, 21.43], [-8.98, -3.82, 22.15], [-8.98, -10.15, 22.43], [-2.99, -5.18, 23.32], [-2.99, -0.44, 23.53], [-1.0, -2.25, 24.31], [-2.96, -8.05, 25.27], [-8.94, -6.19, 26.04], [-8.95, -11.04, 26.34], [-2.96, -4.32, 27.17], [-10.95, -9.61, 27.43], [-0.92, -1.88, 28.39], [-8.94, -7.33, 28.39], [-2.96, -0.43, 29.54], [-2.95, -5.45, 29.49], [-8.94, -3.62, 30.43], [-6.97, -7.83, 53.31], [-8.73, -3.78, 53.23], [-9.19, -8.01, 53.23], [-8.96, -5.89, 51.68], [-4.97, -5.9, 51.65], [-3.12, -5.88, 50.12], [-6.82, -5.9, 50.12], [-2.97, -7.83, 48.76], [-2.98, -3.95, 48.75], [-8.96, -7.7, 47.46], [-8.96, -4.09, 47.46], [-4.96, -5.9, 45.87], [-8.96, -5.89, 45.9], [-7.12, -5.89, 44.37], [-2.82, -5.89, 44.36], [-6.97, -7.83, 42.99], [-6.97, -3.95, 42.98], [-8.96, -3.82, 41.69], [-8.96, -7.96, 41.69], [-8.96, -5.9, 40.1], [-4.97, -5.89, 40.13], [-3.12, -5.89, 38.6], [-6.81, -5.89, 38.59], [-2.98, -7.83, 37.19], [-2.94, -3.95, 37.21], [-8.98, -7.76, 35.88], [-8.91, -4.07, 35.96], [-4.99, -5.87, 34.31], [-8.92, -5.88, 34.42], [-7.15, -6.08, 32.84], [-2.76, -5.6, 32.89], [-6.99, -3.87, 32.14], [-6.97, -0.07, 53.31], [-4.74, -7.66, 53.23], [-1.21, -0.25, 53.23], [-4.96, -9.77, 51.68], [-8.96, -9.77, 51.65], [-7.11, -9.76, 50.12], [-10.81, -9.78, 50.12], [-2.97, -0.07, 48.76], [-6.97, -7.83, 48.75], [-4.97, -11.58, 47.46], [-4.97, -7.96, 47.46], [-8.96, -9.77, 45.87], [-4.97, -9.77, 45.9], [-11.11, -9.77, 44.37], [-6.81, -9.77, 44.36], [-6.97, -0.07, 42.99], [-2.98, -7.83, 42.98], [-4.97, -7.7, 41.69], [-0.98, -0.21, 41.69], [-4.96, -9.77, 40.1], [-8.96, -9.77, 40.13], [-7.12, -9.77, 38.6], [-10.8, -9.77, 38.59], [-2.98, -0.07, 37.22], [-6.98, -7.83, 37.18], [-5.0, -11.57, 35.93], [-4.98, -7.97, 35.89], [-9.01, -9.79, 34.14], [-5.04, -9.8, 34.31], [-11.24, -10.01, 32.71], [-6.8, -9.63, 32.71], [-3.03, -7.8, 32.65], [-2.98, -3.95, 53.31], [-8.73, -11.54, 53.23], [-5.2, -4.13, 53.23], [-4.96, -2.01, 51.68], [-0.98, -2.02, 51.65], [-7.11, -2.0, 50.12], [-2.83, -2.02, 50.12], [-6.97, -3.95, 48.76], [-6.97, -0.07, 48.75], [-4.97, -3.82, 47.46], [-4.97, -0.21, 47.46], [-0.97, -2.02, 45.87], [-4.97, -2.01, 45.9], [-3.12, -2.01, 44.37], [-6.81, -2.01, 44.36], [-2.97, -3.95, 42.99], [-2.98, -0.07, 42.98], [-8.96, -11.58, 41.69], [-4.97, -4.09, 41.69], [-4.96, -2.02, 40.1], [-0.98, -2.01, 40.13], [-7.12, -2.01, 38.6], [-2.82, -2.01, 38.59], [-6.93, -3.95, 37.24], [-6.97, -0.07, 37.19], [-4.95, -3.82, 35.97], [-4.96, -0.12, 35.93], [-0.91, -2.01, 34.33], [-4.92, -1.98, 34.45], [-3.12, -2.21, 32.95], [-6.71, -1.73, 32.93], [-2.97, -0.16, 31.92]], "relaxed_positions_A": [[-6.99, -9.42, 7.17], [-5.0, -11.11, 8.04], [-5.0, -6.36, 7.98], [-6.99, -1.55, 9.16], [-6.99, -7.59, 9.23], [-4.99, -3.76, 10.14], [-4.99, -10.14, 10.42], [-6.99, -5.22, 11.25], [-6.99, -0.42, 11.49], [-4.99, -2.25, 12.32], [-6.99, -8.07, 13.27], [-4.99, -6.26, 14.05], [-4.99, -11.0, 14.26], [-6.99, -4.33, 15.15], [-6.99, -9.64, 15.43], [-4.99, -2.0, 16.15], [-4.99, -7.3, 16.43], [-6.99, -0.63, 17.32], [-6.99, -5.38, 17.53], [-4.99, -3.57, 18.31], [-6.99, -9.39, 19.27], [-4.99, -11.2, 20.05], [-4.99, -6.45, 20.26], [-6.99, -1.49, 21.15], [-6.99, -7.81, 21.43], [-4.99, -3.82, 22.15], [-4.99, -10.15, 22.43], [-6.99, -5.18, 23.32], [-6.99, -0.44, 23.53], [-4.99, -2.25, 24.31], [-6.95, -8.06, 25.23], [-4.93, -6.23, 26.04], [-4.96, -11.04, 26.3], [-6.97, -4.27, 27.1], [-6.95, -9.58, 27.39], [-4.98, -1.85, 28.37], [-4.95, -7.33, 28.4], [-6.96, -0.53, 29.53], [-6.95, -5.38, 29.44], [-4.98, -3.69, 30.39], [-10.98, -9.42, 7.17], [-8.99, -11.11, 8.04], [-8.99, -6.36, 7.98], [-2.99, -1.55, 9.16], [-3.0, -7.59, 9.23], [-8.99, -3.76, 10.14], [-8.98, -10.14, 10.42], [-3.0, -5.22, 11.25], [-3.0, -0.42, 11.49], [-1.0, -2.25, 12.32], [-2.99, -8.07, 13.27], [-8.98, -6.26, 14.05], [-8.98, -11.0, 14.26], [-2.99, -4.33, 15.15], [-10.98, -9.64, 15.43], [-1.0, -2.0, 16.15], [-8.98, -7.3, 16.43], [-2.99, -0.63, 17.32], [-2.99, -5.38, 17.53], [-8.98, -3.57, 18.31], [-10.98, -9.39, 19.27], [-8.98, -11.2, 20.05], [-8.98, -6.45, 20.26], [-2.99, -1.49, 21.15], [-2.99, -7.81, 21.43], [-8.98, -3.82, 22.15], [-8.98, -10.15, 22.43], [-2.99, -5.18, 23.32], [-2.99, -0.44, 23.53], [-1.0, -2.25, 24.31], [-2.96, -8.07, 25.25], [-8.95, -6.21, 26.04], [-8.95, -11.05, 26.32], [-2.95, -4.33, 27.14], [-10.95, -9.63, 27.42], [-0.94, -1.87, 28.36], [-8.95, -7.35, 28.38], [-2.96, -0.44, 29.54], [-2.95, -5.42, 29.5], [-8.93, -3.6, 30.41], [-6.96, -7.82, 53.31], [-8.73, -3.77, 53.23], [-9.18, -8.0, 53.22], [-8.95, -5.88, 51.68], [-4.97, -5.89, 51.65], [-3.11, -5.87, 50.12], [-6.81, -5.89, 50.11], [-2.97, -7.82, 48.76], [-2.97, -3.94, 48.75], [-8.96, -7.69, 47.46], [-8.96, -4.08, 47.46], [-4.96, -5.89, 45.87], [-8.96, -5.88, 45.9], [-7.11, -5.88, 44.36], [-2.82, -5.88, 44.36], [-6.96, -7.82, 42.99], [-6.97, -3.94, 42.98], [-8.96, -3.82, 41.69], [-8.96, -7.96, 41.69], [-8.95, -5.89, 40.1], [-4.97, -5.88, 40.12], [-3.12, -5.88, 38.59], [-6.81, -5.88, 38.59], [-2.98, -7.82, 37.2], [-2.94, -3.94, 37.22], [-8.98, -7.76, 35.88], [-8.91, -4.07, 35.97], [-4.98, -5.85, 34.31], [-8.91, -5.87, 34.43], [-7.14, -6.06, 32.82], [-2.76, -5.61, 32.87], [-6.98, -3.86, 32.12], [-6.96, -0.06, 53.31], [-4.74, -7.65, 53.23], [-1.2, -0.24, 53.22], [-4.96, -9.76, 51.68], [-8.96, -9.77, 51.65], [-7.1, -9.75, 50.12], [-10.81, -9.77, 50.11], [-2.97, -0.06, 48.76], [-6.97, -7.82, 48.75], [-4.97, -11.57, 47.46], [-4.97, -7.96, 47.46], [-8.95, -9.77, 45.87], [-4.97, -9.76, 45.9], [-11.1, -9.76, 44.36], [-6.81, -9.76, 44.36], [-6.96, -0.06, 42.99], [-2.97, -7.82, 42.98], [-4.97, -7.69, 41.69], [-0.97, -0.2, 41.69], [-4.96, -9.77, 40.1], [-8.96, -9.76, 40.12], [-7.11, -9.76, 38.59], [-10.8, -9.76, 38.59], [-2.98, -0.06, 37.23], [-6.98, -7.83, 37.19], [-5.0, -11.56, 35.94], [-4.98, -7.96, 35.88], [-9.0, -9.79, 34.14], [-5.04, -9.8, 34.33], [-11.24, -10.01, 32.7], [-6.8, -9.62, 32.68], [-3.02, -7.8, 32.63], [-2.97, -3.94, 53.31], [-8.73, -11.53, 53.23], [-5.19, -4.12, 53.22], [-4.96, -2.0, 51.68], [-0.97, -2.01, 51.65], [-7.1, -1.99, 50.12], [-2.82, -2.01, 50.11], [-6.96, -3.94, 48.76], [-6.97, -0.07, 48.75], [-4.97, -3.82, 47.46], [-4.97, -0.2, 47.46], [-0.97, -2.01, 45.87], [-4.97, -2.01, 45.9], [-3.12, -2.0, 44.36], [-6.81, -2.0, 44.36], [-2.97, -3.94, 42.99], [-2.97, -0.07, 42.98], [-8.96, -11.57, 41.69], [-4.97, -4.08, 41.69], [-4.96, -2.01, 40.1], [-0.97, -2.01, 40.12], [-7.11, -2.0, 38.59], [-2.82, -2.0, 38.59], [-6.93, -3.94, 37.25], [-6.97, -0.06, 37.2], [-4.95, -3.83, 35.97], [-4.96, -0.1, 35.93], [-0.93, -2.0, 34.34], [-4.93, -1.97, 34.48], [-3.13, -2.22, 32.95], [-6.72, -1.73, 32.95], [-2.96, -0.16, 31.93]], "largest_force_eV_per_A": 0.036}, "notes_on_the_results": {"known_limit": "An outer plane is only partly filled on Cu₂CdGeSe₄(001) (which keeps Cu of a plane of Cu₂). Such a face's bare levels may be far from a real surface's, and so may the line-up where the crystals hardly bond. The comparison with measurements didn't count these among its partly filled polar planes. Our DFT code often warns that a k-mesh, which is shifted off Γ, lacks the crystal's symmetry. For 107 bulk crystals with that warning, the HSE06 gaps were within 0.1 eV of VASP's. Its effect on the slabs is untested. ", "warnings": ["Alone, the slab of Cu₂CdGeSe₄ has rearranged, moving an atom of Cu by 1.3 Å, much as in the joined cell. Its bare levels are that slab's, and the work is measured against it."]}, "run_times": ["structure search with the learned potential PET-MAD and D3 (176 atoms): 266 s on 16 vCPUs (AMD EPYC).", "r²SCAN+rVV10 potentials and edges of a bulk crystal in our DFT code, 2 runs (8 to 20 atoms): 15 to 27 s each on 16 vCPUs (AMD EPYC).", "HSE06 band edges of a bulk crystal in our DFT code, 2 runs (8 to 20 atoms): 19 to 43 s each on 16 vCPUs (AMD EPYC).", "r²SCAN+rVV10 relaxation of a slab in our DFT code, 3 runs (80 to 176 atoms): 81 to 1,522 s each on 16 vCPUs (AMD EPYC, Intel Xeon).", "r²SCAN+rVV10 single point of a slab in our DFT code, 3 runs (80 to 176 atoms): 68 to 451 s each on 16 vCPUs (AMD EPYC)."]}